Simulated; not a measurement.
{"material": "Pm-3m SrHg(100) on F-43m InP(100)", "family": "metals on semiconductors and insulators", "design": {"substrate": "InP", "film": "SrHg", "fit": 1}, "method": "One abrupt interface between two stoichiometric slabs in vacuum, at 0 K, with the film strained to the substrate. Indices are on the axes of each space group's standard setting. Each crystal was relaxed beforehand in r²SCAN+rVV10 in VASP. The learned potential PET-MAD ranked its faces and endings, and with D3 chose the arrangement, and but for magnetic metals and some other magnets set the film's thinning and inner displacements and each slab's far face, which DFT holds as they are. r²SCAN+rVV10 in our DFT code (PAW, 480 eV, dipole correction) relaxed up to 6 Å on each side of the interface, and the same atoms of each slab alone, for up to three pairs of endings. The values are those of the pair with the highest work of separation less the cost of its two cuts, which is the potential's less what the bare slabs gain in DFT. Band edges are those of the unstrained bulk crystals in HSE06, plus any spin–orbit shift from r²SCAN in VASP, lined up by the atoms' potentials in each slab's middle, and followed to the interface along any field there.", "check_against_measurements": {"summary": "The barriers were compared with published measurements on 249 pairs, whatever face was measured and with a pair's two barriers related by its measured gap, and were 0.45 eV off for electrons and 0.53 for holes (root mean square), with the largest misses on wide gaps. Their differences between two substrates under one metal beat predicting none, though for electrons only narrowly without the gaps of over 5 eV, but those between two metals on one substrate didn't: they were 0.44 eV off against 0.38, though 70% of those measured at 0.2 eV or more had the right sign. The works were compared with those of 62 pairs, mostly from liquid drops on ceramics or glass and then raised by 28% (the median by which the solid metals' calculated surface energies exceed their liquids' measured surface tensions), and were 0.76 J/m² too high on average, most of all on nitrides, SiC and diamond, and their differences were worse than predicting none (1.04 against 0.54 J/m²). The dipole is unchecked. Where two metals' barriers were calculated to differ by 0.65 eV or more, the measured difference was typically a third of that, so a ranking of metals is the calculation's, and may not hold in real contacts. The 25 electron barriers that were calculated at 0.6 eV or less, with 1.5 eV or more for holes, were 0.5 eV too low on average. About a fifth of the library was added after this comparison: most of its magnets, ordered alloys and semimetals, every crystal of over 24 atoms, and those with Pr, Nd or a noble gas. Eleven electron barriers with those metals, seven of them Cr's, were then 0.77 eV off, or 0.43 without Cr on BN, which was 2.2 eV too low. Three more were stopped unfinished.", "properties": {"electron barrier": {"bar": "missed, with an error in a change of substrate of 0.63 eV, against a bar of 0.40 and 1.31 for predicting no change", "least_change_taken_as_resolved": "0.65 eV"}, "hole barrier": {"bar": "missed, with an error in a change of substrate of 0.80 eV, against a bar of 0.40 and 1.71 for predicting no change", "least_change_taken_as_resolved": "0.8 eV"}}, "failed": {"a barrier's change between two metals on one substrate": "an error of 0.44 eV, against a bar of 0.40 and 0.38 for predicting no change", "work of separation": "an error in a change of 1.04 J/m², against a bar of 0.45 and 0.54 for predicting no change"}}, "known_limit": "Against measurements of liquid metals on crystals with a gap, this method's works of separation did worse than predicting no change. They are those of ideal, clean faces, and can be many times the measured ones, above all on diamond, SiC and nitrides. Our DFT code often warns that a k-mesh, which is shifted off Γ, lacks the crystal's symmetry. For 107 bulk crystals with that warning, the HSE06 gaps were within 0.1 eV of VASP's. Its effect on the slabs is untested.", "warnings": ["Nothing tests how far the two crystals would react in time, or whether this interface could be grown. Other faces, endings or oxygen contents can give very different values."], "caution": "Some of these results are doubtful; see the notes after them.", "substrate": {"formula": "InP", "space_group": "F-43m", "lattice_lengths_A": [5.886, 5.886, 5.886], "face": "(100)", "cells_in_the_ending": 2, "outer_planes_before_relaxing": "In, P₂ at 1.5 Å, In₂ at 2.9 Å", "on_the_relaxed_bare_face": "each element's outermost atom lies at a depth of 0.0 Å for In and 0.3 Å for P", "hse06_gap_eV": 1.38, "r2scan_rvv10_gap_without_spin_orbit_coupling_eV": 1.06, "spin_orbit_coupling_included": true, "bare_ionisation_energy_eV": 5.14, "bare_electron_affinity_eV": 3.76}, "film": {"formula": "SrHg", "space_group": "Pm-3m", "lattice_lengths_A": [3.949, 3.949, 3.949], "face": "(100)", "cells_in_the_ending": 1, "outer_planes_before_relaxing": "Sr, Hg at 2.0 Å", "on_the_relaxed_bare_face": "each element's outermost atom lies at a depth of 0.0 Å for Sr and 1.9 Å for Hg", "note": "The lattice lengths are the unstrained crystal's, and the bare levels the strained film's.", "bare_work_function_eV": 2.95}, "fit": "9 cells of SrHg(100) on 8 of InP(100), with [001] along [001], in 138.6 Å² and 182 atoms; the film is strained by −0.6% and −0.6% in the plane and +0.6% along its normal", "values": {"electron_barrier_eV": 0.12, "hole_barrier_eV": 1.26, "work_of_separation_J_per_m2": 1.5, "shortest_distance_across_A": 2.87, "interface_dipole_eV": -0.92}, "standard_errors": {"electron_barrier_eV": 0.2, "hole_barrier_eV": 0.2, "interface_dipole_eV": 0.2}, "definitions": {"electron_barrier_eV": "The substrate's conduction edge less the Fermi level.", "hole_barrier_eV": "The Fermi level less the substrate's valence edge.", "work_of_separation_J_per_m2": "The energy to part the interface into two relaxed slabs, with the film still strained.", "shortest_distance_across_A": "The shortest distance between an atom of the substrate and one of the film.", "interface_dipole_eV": "How far joining raises the film's levels against the substrate's, from where a common vacuum level puts them.", "standard_errors": "Rough allowances for tied endings, a field in a slab, charge in r²SCAN's bands or a semimetal's gap on the k-mesh. They aren't statistical, and leave out the method's own error."}, "search": ["the learned potential PET-MAD, with D3's dispersion, relaxed 32 placings of 4 pairs of endings, and has a work of separation of 1.70 J/m² for this one", "InP(100) is made neutral by a partly filled outer plane, and ends, before relaxing and in 2 cells of its face, in In, P₂ at 1.5 Å, In₂ at 2.9 Å", "SrHg ends, before relaxing and in one cell of its face, in Sr, Hg at 2.0 Å"], "other_endings": ["in the same DFT with InP ending in P, In₂ at 1.5 Å, P₂ at 2.9 Å, which ranks 0.28 J/m² behind: electron barrier 0.79 eV, hole barrier 0.59 eV, dipole −2.10 eV and work of separation 1.56 J/m², with a bare ionisation energy of 5.65 eV for InP and Hg–P nearest across (its joined cell's furthest atom, of P, moved 2.54 Å; less sure, for a field in a slab, states deep in a bare slab's gap, a rearranged joined cell, a rearranged bare slab and the start of a reaction or of mixing)", "in the same DFT with InP ending in P, In₂ at 1.5 Å, P₂ at 2.9 Å and SrHg ending in Hg, Sr at 2.0 Å, which ranks 0.63 J/m² behind: electron barrier 0.53 eV, hole barrier 0.85 eV, dipole −0.97 eV and work of separation 1.22 J/m², with a bare ionisation energy of 5.65 eV for InP, a bare work function of 3.82 eV for SrHg and Hg–P nearest across (its joined cell's furthest atom, of Hg, moved 1.92 Å; less sure, for a field in a slab, states deep in a bare slab's gap, a rearranged joined cell, a rearranged bare slab and a slab that may have changed form)"], "bonding": "shortest distance across 2.87 Å (Sr–P, the film's atom first); contacts within 1.17 times their covalent radii and 0.7 Å of both atoms' shortest: Sr–P 15.9 per nm² at 2.87–3.52 Å, Hg–In 1.4 per nm² at 3.08–3.12 Å, Sr–In 14.4 per nm² at 3.15–3.61 Å", "structure": {"cell_A": [[8.324, 8.324, 0.0], [-8.324, 8.324, 0.0], [0.0, 0.0, 48.0]], "symbols": "In P P In In P P In In P P In In P P In In P P In In P P In In P P In In P P In In P P In In P P In In P P In In P P In In P P In In P P In In P P In In P P In In P P In In P P In In P P In In P P In In P P In In P P In In P P In In P P In In P P In In P P In In P P In In P P In In P P In In P P In In P P In In P P In Hg Sr Hg Sr Hg Sr Hg Sr Hg Sr Hg Sr Hg Sr Hg Sr Hg Sr Hg Sr Hg Sr Hg Sr Hg Sr Hg Sr Hg Sr Hg Sr Hg Sr Hg Sr Hg Sr Hg Sr Hg Sr Hg Sr Hg Sr Hg Sr Hg Sr Hg Sr Hg Sr", "substrate_atoms": 128, "positions_from_the_learned_potential_A": [[-0.0, 0.0, 7.39], [0.0, 5.95, 7.6], [0.0, 2.39, 7.6], [-6.24, 10.4, 9.15], [6.24, 10.4, 9.16], [-2.09, 4.16, 10.64], [2.09, 4.16, 10.64], [-0.0, 0.0, 12.11], [0.0, 4.16, 12.11], [-0.0, 6.24, 13.58], [0.0, 2.08, 13.58], [2.08, 2.08, 15.05], [-2.08, 2.08, 15.05], [-2.08, 4.16, 16.52], [2.08, 4.16, 16.52], [-0.0, 0.0, 17.99], [0.0, 4.16, 17.99], [-0.0, 6.24, 19.46], [0.0, 2.08, 19.46], [2.08, 2.08, 20.94], [-2.08, 2.08, 20.94], [-2.08, 4.16, 22.41], [2.08, 4.16, 22.41], [-0.0, 0.0, 23.88], [0.0, 4.16, 23.88], [0.06, 6.21, 25.35], [0.12, 2.08, 25.38], [-6.12, 10.49, 26.97], [2.08, 6.24, 26.99], [-2.34, 4.04, 28.28], [1.98, 4.21, 28.64], [-0.57, 5.56, 29.43], [-4.16, 4.17, 7.39], [-4.16, 10.11, 7.6], [-4.16, 6.55, 7.6], [-2.08, 6.24, 9.15], [2.08, 14.57, 9.16], [-6.25, 8.32, 10.64], [-2.07, 8.32, 10.64], [-4.16, 4.16, 12.11], [-4.16, 8.32, 12.11], [-4.16, 10.41, 13.58], [-4.16, 6.24, 13.58], [-2.08, 6.24, 15.05], [-6.24, 6.24, 15.05], [-6.24, 8.32, 16.52], [-2.08, 8.32, 16.52], [-4.16, 4.16, 17.99], [-4.16, 8.32, 17.99], [-4.16, 10.41, 19.46], [-4.16, 6.24, 19.46], [-2.08, 6.24, 20.94], [-6.24, 6.24, 20.94], [-6.24, 8.32, 22.41], [-2.08, 8.32, 22.41], [-4.16, 4.16, 23.88], [-4.16, 8.32, 23.88], [-4.1, 10.41, 25.42], [-4.28, 6.23, 25.31], [-2.14, 6.01, 26.56], [-2.04, 10.35, 27.0], [-6.21, 8.3, 28.54], [-1.85, 7.8, 28.27], [-3.72, 9.25, 29.25], [4.16, 4.17, 7.39], [4.16, 10.11, 7.6], [4.16, 6.55, 7.6], [-2.08, 14.57, 9.15], [2.08, 6.24, 9.16], [2.07, 8.32, 10.64], [6.25, 8.32, 10.64], [4.16, 4.16, 12.11], [4.16, 8.32, 12.11], [4.16, 10.41, 13.58], [4.16, 6.24, 13.58], [6.24, 6.24, 15.05], [2.08, 6.24, 15.05], [2.08, 8.32, 16.52], [6.24, 8.32, 16.52], [4.16, 4.16, 17.99], [4.16, 8.32, 17.99], [4.16, 10.41, 19.46], [4.16, 6.24, 19.46], [6.24, 6.24, 20.94], [2.08, 6.24, 20.94], [2.08, 8.32, 22.41], [6.24, 8.32, 22.41], [4.16, 4.16, 23.88], [4.16, 8.32, 23.88], [4.05, 10.4, 25.38], [4.08, 6.27, 25.34], [6.27, 6.47, 26.56], [-2.08, 2.09, 26.59], [2.17, 8.28, 28.63], [6.47, 8.45, 28.26], [4.72, 6.93, 29.42], [-0.0, 8.33, 7.39], [0.0, 14.27, 7.6], [0.0, 10.71, 7.6], [2.08, 10.4, 9.15], [-2.08, 10.4, 9.16], [-2.09, 12.48, 10.64], [2.09, 12.48, 10.64], [-0.0, 8.32, 12.11], [0.0, 12.49, 12.11], [-0.0, 14.57, 13.58], [0.0, 10.41, 13.58], [2.08, 10.41, 15.05], [-2.08, 10.41, 15.05], [-2.08, 12.49, 16.52], [2.08, 12.49, 16.52], [-0.0, 8.32, 17.99], [0.0, 12.49, 17.99], [-0.0, 14.57, 19.46], [0.0, 10.41, 19.46], [2.08, 10.41, 20.94], [-2.08, 10.41, 20.94], [-2.08, 12.49, 22.41], [2.08, 12.49, 22.41], [-0.0, 8.32, 23.88], [0.0, 12.49, 23.88], [0.1, 14.58, 25.32], [-0.02, 10.39, 25.4], [1.98, 10.33, 26.97], [2.07, 14.57, 26.92], [-2.4, 13.04, 28.29], [2.01, 12.52, 28.54], [-0.51, 11.6, 29.23], [4.84, 11.78, 40.61], [2.06, 11.78, 38.71], [4.84, 11.79, 36.76], [2.09, 11.79, 34.94], [-3.39, 3.57, 32.6], [1.82, 11.82, 31.43], [-0.71, 6.23, 40.61], [-3.49, 6.24, 38.71], [-0.71, 6.24, 36.76], [-3.45, 6.29, 34.62], [-0.91, 5.88, 32.49], [-3.99, 5.96, 29.95], [2.06, 9.0, 40.61], [-0.71, 9.01, 38.71], [2.06, 9.02, 36.76], [-0.65, 8.97, 34.74], [2.17, 8.97, 32.92], [-0.49, 8.72, 30.66], [7.61, 9.0, 40.61], [4.84, 9.01, 38.71], [7.61, 9.02, 36.76], [4.87, 9.07, 34.72], [7.49, 8.93, 32.57], [4.33, 10.18, 29.63], [2.06, 3.45, 40.61], [-0.71, 3.46, 38.71], [2.06, 3.47, 36.76], [-0.73, 3.42, 34.69], [1.98, 3.53, 32.94], [-0.18, 2.3, 29.58], [4.84, 6.23, 40.61], [2.06, 6.24, 38.71], [4.84, 6.24, 36.76], [2.08, 6.24, 34.81], [5.01, 6.69, 32.47], [2.07, 6.24, 31.0], [2.06, 14.55, 40.61], [-0.71, 14.56, 38.71], [2.06, 14.56, 36.76], [-0.75, 14.51, 34.58], [2.07, 14.58, 32.93], [-0.19, 14.87, 29.94], [-3.49, 9.0, 40.61], [-6.26, 9.01, 38.71], [-3.49, 9.02, 36.76], [-6.29, 9.01, 34.95], [-3.17, 9.11, 32.66], [-6.03, 9.02, 31.44], [-0.71, 11.78, 40.61], [-3.49, 11.78, 38.71], [-0.71, 11.79, 36.76], [-3.53, 11.79, 34.75], [-1.01, 11.62, 32.69], [-3.66, 12.12, 30.73]], "relaxed_positions_A": [[-0.0, 0.0, 7.39], [0.0, 5.95, 7.6], [0.0, 2.39, 7.6], [-6.24, 10.4, 9.15], [6.24, 10.4, 9.16], [-2.09, 4.16, 10.64], [2.09, 4.16, 10.64], [0.0, 0.0, 12.11], [0.0, 4.16, 12.11], [0.0, 6.24, 13.58], [0.0, 2.08, 13.58], [2.08, 2.08, 15.05], [-2.08, 2.08, 15.05], [-2.08, 4.16, 16.52], [2.08, 4.16, 16.52], [0.0, 0.0, 17.99], [0.0, 4.16, 17.99], [0.0, 6.24, 19.46], [0.0, 2.08, 19.46], [2.08, 2.08, 20.94], [-2.08, 2.08, 20.94], [-2.08, 4.16, 22.41], [2.08, 4.16, 22.41], [0.0, 0.0, 23.88], [0.0, 4.16, 23.88], [0.06, 6.21, 25.35], [0.11, 2.08, 25.37], [-6.13, 10.49, 26.97], [2.08, 6.25, 26.99], [-2.35, 4.03, 28.29], [1.95, 4.23, 28.62], [-0.6, 5.58, 29.47], [-4.16, 4.17, 7.39], [-4.16, 10.11, 7.6], [-4.16, 6.55, 7.6], [-2.08, 6.24, 9.15], [2.08, 14.57, 9.16], [-6.25, 8.32, 10.64], [-2.07, 8.32, 10.64], [-4.16, 4.16, 12.11], [-4.16, 8.32, 12.11], [-4.16, 10.41, 13.58], [-4.16, 6.24, 13.58], [-2.08, 6.24, 15.05], [-6.24, 6.24, 15.05], [-6.24, 8.32, 16.52], [-2.08, 8.32, 16.52], [-4.16, 4.16, 17.99], [-4.16, 8.32, 17.99], [-4.16, 10.41, 19.46], [-4.16, 6.24, 19.46], [-2.08, 6.24, 20.94], [-6.24, 6.24, 20.94], [-6.24, 8.32, 22.41], [-2.08, 8.32, 22.41], [-4.16, 4.16, 23.88], [-4.16, 8.32, 23.88], [-4.09, 10.42, 25.42], [-4.29, 6.23, 25.3], [-2.15, 5.98, 26.56], [-2.04, 10.35, 27.06], [-6.23, 8.31, 28.53], [-1.81, 7.76, 28.26], [-3.73, 9.18, 29.2], [4.16, 4.17, 7.39], [4.16, 10.11, 7.6], [4.16, 6.55, 7.6], [-2.08, 14.57, 9.15], [2.08, 6.24, 9.16], [2.07, 8.32, 10.64], [6.25, 8.32, 10.64], [4.16, 4.16, 12.11], [4.16, 8.32, 12.11], [4.16, 10.41, 13.58], [4.16, 6.24, 13.58], [6.24, 6.24, 15.05], [2.08, 6.24, 15.05], [2.08, 8.32, 16.52], [6.24, 8.32, 16.52], [4.16, 4.16, 17.99], [4.16, 8.32, 17.99], [4.16, 10.41, 19.46], [4.16, 6.24, 19.46], [6.24, 6.24, 20.94], [2.08, 6.24, 20.94], [2.08, 8.32, 22.41], [6.24, 8.32, 22.41], [4.16, 4.16, 23.88], [4.16, 8.32, 23.88], [4.06, 10.4, 25.36], [4.08, 6.28, 25.34], [6.29, 6.5, 26.57], [-2.08, 2.09, 26.62], [2.2, 8.28, 28.62], [6.49, 8.46, 28.28], [4.75, 6.92, 29.49], [-0.0, 8.33, 7.39], [0.0, 14.27, 7.6], [0.0, 10.71, 7.6], [2.08, 10.4, 9.15], [-2.08, 10.4, 9.16], [-2.09, 12.48, 10.64], [2.09, 12.48, 10.64], [0.0, 8.32, 12.11], [0.0, 12.49, 12.11], [0.0, 14.57, 13.58], [0.0, 10.41, 13.58], [2.08, 10.41, 15.05], [-2.08, 10.41, 15.05], [-2.08, 12.49, 16.52], [2.08, 12.49, 16.52], [0.0, 8.32, 17.99], [0.0, 12.49, 17.99], [0.0, 14.57, 19.46], [0.0, 10.41, 19.46], [2.08, 10.41, 20.94], [-2.08, 10.41, 20.94], [-2.08, 12.49, 22.41], [2.08, 12.49, 22.41], [0.0, 8.32, 23.88], [0.0, 12.49, 23.88], [0.11, 14.58, 25.31], [-0.03, 10.39, 25.39], [1.99, 10.33, 26.97], [2.07, 14.57, 26.94], [-2.43, 13.1, 28.3], [2.03, 12.51, 28.52], [-0.49, 11.66, 29.16], [4.83, 11.78, 40.6], [2.06, 11.79, 38.71], [4.84, 11.79, 36.75], [2.1, 11.79, 34.94], [-3.47, 3.58, 32.59], [1.82, 11.84, 31.41], [-0.72, 6.23, 40.6], [-3.49, 6.24, 38.71], [-0.71, 6.24, 36.75], [-3.48, 6.28, 34.6], [-0.92, 6.0, 32.54], [-3.96, 5.94, 30.04], [2.06, 9.01, 40.6], [-0.71, 9.01, 38.71], [2.06, 9.02, 36.75], [-0.66, 9.0, 34.67], [2.1, 8.99, 32.94], [-0.49, 8.78, 30.62], [7.61, 9.01, 40.6], [4.84, 9.01, 38.71], [7.61, 9.02, 36.75], [4.86, 9.09, 34.64], [7.55, 8.92, 32.55], [4.36, 10.14, 29.68], [2.06, 3.46, 40.6], [-0.71, 3.46, 38.71], [2.06, 3.47, 36.75], [-0.74, 3.42, 34.61], [2.04, 3.51, 32.95], [-0.19, 2.34, 29.63], [4.83, 6.23, 40.6], [2.06, 6.24, 38.71], [4.84, 6.24, 36.75], [2.08, 6.25, 34.79], [5.03, 6.58, 32.53], [2.06, 6.25, 31.01], [2.06, 14.56, 40.6], [-0.71, 14.56, 38.71], [2.06, 14.57, 36.75], [-0.73, 14.53, 34.58], [2.07, 14.57, 32.92], [-0.22, 14.89, 30.03], [-3.49, 9.01, 40.6], [-6.26, 9.01, 38.71], [-3.49, 9.02, 36.75], [-6.32, 9.02, 34.95], [-3.15, 8.99, 32.57], [-6.04, 8.99, 31.43], [-0.72, 11.78, 40.6], [-3.49, 11.79, 38.71], [-0.71, 11.79, 36.75], [-3.53, 11.79, 34.69], [-1.03, 11.74, 32.61], [-3.68, 12.05, 30.67]], "largest_force_eV_per_A": 0.033}, "notes_on_the_results": {"warnings": ["InP's bare levels, and so the dipole, are those of its partly filled plane, and may be far from a real surface's. So may the line-up, where the crystals hardly bond.", "The Fermi level has reached r²SCAN's own conduction band, whose carriers hold it back, so the barriers are less sure. The edges are read just behind the relaxed atoms.", "The joined cell has rearranged, moving an atom of In in InP by 1.6 Å and an atom of Sr in SrHg by 1.7 Å, and another search could end elsewhere.", "The crystals have begun to react or mix, and the values include that. These atoms have lost at least half of their shortest bonds to their own crystal, and are bonded to the other: 2 Sr of SrHg (from Hg to P).", "In the joined cell, through much of the slab of SrHg, some distances between neighbours have changed by about 0.4 Å beyond any strain, so it may no longer have the structure that is named."]}, "run_times": ["structure search with the learned potential PET-MAD and D3 (182 atoms): 477 s on 16 vCPUs (AMD EPYC).", "r²SCAN+rVV10 potentials and edges of a bulk crystal in our DFT code (2 atoms): 13 s on 16 vCPUs (Intel Xeon).", "HSE06 band edges of a bulk crystal in our DFT code (2 atoms): 19 s on 16 vCPUs (Intel Xeon).", "r²SCAN+rVV10 relaxation of a slab in our DFT code, 4 runs (128 to 182 atoms): 145 to 822 s each on 16 vCPUs (Intel Xeon).", "r²SCAN+rVV10 single point of a slab in our DFT code, 4 runs (128 to 182 atoms): 117 to 540 s each on 60 vCPUs (AMD EPYC, Intel Xeon).", "r²SCAN+rVV10 relaxation of a slab in our DFT code, 3 runs (54 to 182 atoms): 133 to 4,986 s each on 16 vCPUs (Intel Xeon).", "r²SCAN+rVV10 single point of a slab in our DFT code, 2 runs (54 atoms): 371 to 459 s each on 16 vCPUs (Intel Xeon).", "r²SCAN+rVV10 single point of a slab in our DFT code (182 atoms): 3,254 s on 60 vCPUs (Intel Xeon)."]}